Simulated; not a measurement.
{"series": "Diffusion of H as an interstitial along interfaces of NiSi2 (fluorite)", "what_changes": "the liner or cap", "about": "These values are gathered from the members' own records, and the series may have further members that aren't given here. A pair of members is compared in the methods that have both. The methods disagree on it if two put it in opposite orders, each by more than any stated margin, and it's otherwise too close to tell if one is within that margin. Signs are counted likewise. A percentage is null where the mean size is within the margin. Agreement between methods doesn't show that they're right.", "quantities": [{"quantity": "migration barrier in the easiest direction, in eV", "methods_and_checks": ["r²SCAN forms and saddles in the DFT code, from a learned potential's search, with the other methods as single points on those structures, scaled to their own lattices. They're at 0 K, with one defect in a small periodic cell. Each migration barrier counts from the lowest state in its own cell, so an interface that binds the mover can have a higher one than the crystal and still carry more. A migration barrier leaves out the cost of forming the defect. Antisites weren't sought beside a guest, while one of the host's own defects stands for any small group that was found with that atom less or more. Guests weren't tried inside the liner or cap. This sort missed its lab check, of activation energies along wires' interfaces. Differences between liners or caps were off by 0.39 eV, or 128% of their measured size. Real liners and caps are often amorphous, and ours are crystals. "], "members": [{"member": "coincidence interface of Si-terminated NiSi2(111) with N-terminated TiN(111)", "note": "The clean interface already has Si on a site of the crystal's Ni (1.7 Å from the plane) and Ni on a site of the crystal's Si (4.1 Å from the plane). Sites here are named by their atoms in the clean cell. So a guest or vacancy in such an atom's place is really on the other sublattice, and its binding includes that antisite's removal, while the other element in its place restores the crystal's order.", "r²SCAN": 0.82, "PBEsol": 0.88, "RPBE": 0.78}, {"member": "coincidence interface of Si-terminated NiSi2(111) with O-terminated α-quartz SiO2(0001)", "note": "For H as an interstitial, at the interface: in this narrow cell it can travel through its periodic image, by a closed row of displaced atoms or by leaving a part of itself behind, which is no lone defect's route. Such forms, and the hops whose proposed paths do so, were set aside. The clean interface already has Ni on a site of the crystal's Si (4.9 Å from the plane). Sites here are named by their atoms in the clean cell. So a guest or vacancy in such an atom's place is really on the other sublattice, and its binding includes that antisite's removal, while the other element in its place restores the crystal's order.", "r²SCAN": 1.22, "PBEsol": 1.03, "RPBE": 1.08}, {"member": "coincidence interface of Si-terminated NiSi2(111) with Si-terminated 3C-SiC(111)", "note": "For H as an interstitial, at the interface: its lowest form also has Si of the clean cell over 0.7 Å from any site, as when the guest pushes an atom aside or takes its place, or the other material flexes. Its routes don't pass that form, so its barriers assume equilibrium between the forms, and leaving it may take more.", "r²SCAN": 1.07, "PBEsol": 0.92, "RPBE": 0.93}, {"member": "coincidence interface of Si-terminated NiSi2(111) with Ta-terminated WC-type TaN(0001)", "r²SCAN": 1.16, "PBEsol": 1.11, "RPBE": 1.09}, {"member": "coincidence interface of Si-terminated NiSi2(111) with Ti-terminated TiN(111)", "r²SCAN": 1.12, "PBEsol": 1.03, "RPBE": 1.01}], "agreement": {"margin": 0.05, "all methods": {"on_each_member's_sign": {"agree": 5, "disagree": 0}, "on_each_pair's_order": {"agree": 5, "disagree": 1, "too_close_to_tell": 4}}, "PBEsol against r²SCAN": {"on_each_member's_sign": {"agree": 5, "disagree": 0}, "on_each_pair's_order": {"agree": 5, "disagree": 1, "too_close_to_tell": 4}, "mean_difference": -0.084, "mean_absolute_difference_as_percent_of_the_mean_size": 10.0, "mean_absolute_difference_in_changes_between_members_as_percent_of_their_mean_size": 67.4}, "RPBE against r²SCAN": {"on_each_member's_sign": {"agree": 5, "disagree": 0}, "on_each_pair's_order": {"agree": 7, "disagree": 0, "too_close_to_tell": 3}, "mean_difference": -0.1, "mean_absolute_difference_as_percent_of_the_mean_size": 9.3, "mean_absolute_difference_in_changes_between_members_as_percent_of_their_mean_size": 30.3}}}, {"quantity": "segregation energy of the lowest state, in eV (negative where it's bound)", "methods_and_checks": ["r²SCAN forms and saddles in the DFT code, from a learned potential's search, with the other methods as single points on those structures, scaled to their own lattices. They're at 0 K, with one defect in a small periodic cell. Each migration barrier counts from the lowest state in its own cell, so an interface that binds the mover can have a higher one than the crystal and still carry more. A migration barrier leaves out the cost of forming the defect. Antisites weren't sought beside a guest, while one of the host's own defects stands for any small group that was found with that atom less or more. Guests weren't tried inside the liner or cap. This sort missed its lab check, of activation energies along wires' interfaces. Differences between liners or caps were off by 0.39 eV, or 128% of their measured size. Real liners and caps are often amorphous, and ours are crystals. "], "members": [{"member": "coincidence interface of Si-terminated NiSi2(111) with N-terminated TiN(111)", "note": "The clean interface already has Si on a site of the crystal's Ni (1.7 Å from the plane) and Ni on a site of the crystal's Si (4.1 Å from the plane). Sites here are named by their atoms in the clean cell. So a guest or vacancy in such an atom's place is really on the other sublattice, and its binding includes that antisite's removal, while the other element in its place restores the crystal's order.", "r²SCAN": -1.77, "PBEsol": -1.63, "RPBE": -1.62}, {"member": "coincidence interface of Si-terminated NiSi2(111) with O-terminated α-quartz SiO2(0001)", "note": "For H as an interstitial, at the interface: in this narrow cell it can travel through its periodic image, by a closed row of displaced atoms or by leaving a part of itself behind, which is no lone defect's route. Such forms, and the hops whose proposed paths do so, were set aside. The clean interface already has Ni on a site of the crystal's Si (4.9 Å from the plane). Sites here are named by their atoms in the clean cell. So a guest or vacancy in such an atom's place is really on the other sublattice, and its binding includes that antisite's removal, while the other element in its place restores the crystal's order.", "r²SCAN": -2.06, "PBEsol": -1.64, "RPBE": -1.8}, {"member": "coincidence interface of Si-terminated NiSi2(111) with Si-terminated 3C-SiC(111)", "note": "For H as an interstitial, at the interface: its lowest form also has Si of the clean cell over 0.7 Å from any site, as when the guest pushes an atom aside or takes its place, or the other material flexes. Its routes don't pass that form, so its barriers assume equilibrium between the forms, and leaving it may take more.", "r²SCAN": -1.35, "PBEsol": -1.14, "RPBE": -1.19}, {"member": "coincidence interface of Si-terminated NiSi2(111) with Ta-terminated WC-type TaN(0001)", "r²SCAN": -1.95, "PBEsol": -1.67, "RPBE": -1.75}, {"member": "coincidence interface of Si-terminated NiSi2(111) with Ti-terminated TiN(111)", "r²SCAN": -2.06, "PBEsol": -1.75, "RPBE": -1.82}], "agreement": {"margin": 0.05, "all methods": {"on_each_member's_sign": {"agree": 5, "disagree": 0}, "on_each_pair's_order": {"agree": 6, "disagree": 0, "too_close_to_tell": 4}}, "PBEsol against r²SCAN": {"on_each_member's_sign": {"agree": 5, "disagree": 0}, "on_each_pair's_order": {"agree": 6, "disagree": 0, "too_close_to_tell": 4}, "mean_difference": 0.272, "mean_absolute_difference_as_percent_of_the_mean_size": 14.8, "mean_absolute_difference_in_changes_between_members_as_percent_of_their_mean_size": 38.6}, "RPBE against r²SCAN": {"on_each_member's_sign": {"agree": 5, "disagree": 0}, "on_each_pair's_order": {"agree": 8, "disagree": 0, "too_close_to_tell": 2}, "mean_difference": 0.202, "mean_absolute_difference_as_percent_of_the_mean_size": 11.0, "mean_absolute_difference_in_changes_between_members_as_percent_of_their_mean_size": 17.5}}}, {"quantity": "migration barrier in the easiest direction less the perfect crystal's, in eV", "methods_and_checks": ["r²SCAN forms and saddles in the DFT code, from a learned potential's search, with the other methods as single points on those structures, scaled to their own lattices. They're at 0 K, with one defect in a small periodic cell. Each migration barrier counts from the lowest state in its own cell, so an interface that binds the mover can have a higher one than the crystal and still carry more. A migration barrier leaves out the cost of forming the defect. Antisites weren't sought beside a guest, while one of the host's own defects stands for any small group that was found with that atom less or more. Guests weren't tried inside the liner or cap. This sort missed its lab check, of activation energies along wires' interfaces. Differences between liners or caps were off by 0.39 eV, or 128% of their measured size. Real liners and caps are often amorphous, and ours are crystals. "], "members": [{"member": "coincidence interface of Si-terminated NiSi2(111) with N-terminated TiN(111)", "note": "The clean interface already has Si on a site of the crystal's Ni (1.7 Å from the plane) and Ni on a site of the crystal's Si (4.1 Å from the plane). Sites here are named by their atoms in the clean cell. So a guest or vacancy in such an atom's place is really on the other sublattice, and its binding includes that antisite's removal, while the other element in its place restores the crystal's order.", "r²SCAN": 0.54, "PBEsol": 0.48, "RPBE": 0.61}, {"member": "coincidence interface of Si-terminated NiSi2(111) with O-terminated α-quartz SiO2(0001)", "note": "For H as an interstitial, at the interface: in this narrow cell it can travel through its periodic image, by a closed row of displaced atoms or by leaving a part of itself behind, which is no lone defect's route. Such forms, and the hops whose proposed paths do so, were set aside. The clean interface already has Ni on a site of the crystal's Si (4.9 Å from the plane). Sites here are named by their atoms in the clean cell. So a guest or vacancy in such an atom's place is really on the other sublattice, and its binding includes that antisite's removal, while the other element in its place restores the crystal's order.", "r²SCAN": 0.94, "PBEsol": 0.62, "RPBE": 0.9}, {"member": "coincidence interface of Si-terminated NiSi2(111) with Si-terminated 3C-SiC(111)", "note": "For H as an interstitial, at the interface: its lowest form also has Si of the clean cell over 0.7 Å from any site, as when the guest pushes an atom aside or takes its place, or the other material flexes. Its routes don't pass that form, so its barriers assume equilibrium between the forms, and leaving it may take more.", "r²SCAN": 0.79, "PBEsol": 0.52, "RPBE": 0.76}, {"member": "coincidence interface of Si-terminated NiSi2(111) with Ta-terminated WC-type TaN(0001)", "r²SCAN": 0.89, "PBEsol": 0.7, "RPBE": 0.91}, {"member": "coincidence interface of Si-terminated NiSi2(111) with Ti-terminated TiN(111)", "r²SCAN": 0.84, "PBEsol": 0.62, "RPBE": 0.83}], "agreement": {"margin": 0.05, "all methods": {"on_each_member's_sign": {"agree": 5, "disagree": 0}, "on_each_pair's_order": {"agree": 5, "disagree": 0, "too_close_to_tell": 5}}, "PBEsol against r²SCAN": {"on_each_member's_sign": {"agree": 5, "disagree": 0}, "on_each_pair's_order": {"agree": 5, "disagree": 0, "too_close_to_tell": 5}, "mean_difference": -0.212, "mean_absolute_difference_as_percent_of_the_mean_size": 26.5, "mean_absolute_difference_in_changes_between_members_as_percent_of_their_mean_size": 66.7}, "RPBE against r²SCAN": {"on_each_member's_sign": {"agree": 5, "disagree": 0}, "on_each_pair's_order": {"agree": 7, "disagree": 0, "too_close_to_tell": 3}, "mean_difference": 0.002, "mean_absolute_difference_as_percent_of_the_mean_size": 4.2, "mean_absolute_difference_in_changes_between_members_as_percent_of_their_mean_size": 30.0}}}, {"quantity": "activation energy of that mover's dilute flux in the easiest direction less the perfect crystal's, in eV (with the segregation energy counted)", "methods_and_checks": ["r²SCAN forms and saddles in the DFT code, from a learned potential's search, with the other methods as single points on those structures, scaled to their own lattices. They're at 0 K, with one defect in a small periodic cell. Each migration barrier counts from the lowest state in its own cell, so an interface that binds the mover can have a higher one than the crystal and still carry more. A migration barrier leaves out the cost of forming the defect. Antisites weren't sought beside a guest, while one of the host's own defects stands for any small group that was found with that atom less or more. Guests weren't tried inside the liner or cap. This sort missed its lab check, of activation energies along wires' interfaces. Differences between liners or caps were off by 0.39 eV, or 128% of their measured size. Real liners and caps are often amorphous, and ours are crystals. "], "members": [{"member": "coincidence interface of Si-terminated NiSi2(111) with N-terminated TiN(111)", "note": "The clean interface already has Si on a site of the crystal's Ni (1.7 Å from the plane) and Ni on a site of the crystal's Si (4.1 Å from the plane). Sites here are named by their atoms in the clean cell. So a guest or vacancy in such an atom's place is really on the other sublattice, and its binding includes that antisite's removal, while the other element in its place restores the crystal's order.", "r²SCAN": -1.23, "PBEsol": -1.16, "RPBE": -1.01}, {"member": "coincidence interface of Si-terminated NiSi2(111) with O-terminated α-quartz SiO2(0001)", "note": "For H as an interstitial, at the interface: in this narrow cell it can travel through its periodic image, by a closed row of displaced atoms or by leaving a part of itself behind, which is no lone defect's route. Such forms, and the hops whose proposed paths do so, were set aside. The clean interface already has Ni on a site of the crystal's Si (4.9 Å from the plane). Sites here are named by their atoms in the clean cell. So a guest or vacancy in such an atom's place is really on the other sublattice, and its binding includes that antisite's removal, while the other element in its place restores the crystal's order.", "r²SCAN": -1.12, "PBEsol": -1.02, "RPBE": -0.9}, {"member": "coincidence interface of Si-terminated NiSi2(111) with Si-terminated 3C-SiC(111)", "note": "For H as an interstitial, at the interface: its lowest form also has Si of the clean cell over 0.7 Å from any site, as when the guest pushes an atom aside or takes its place, or the other material flexes. Its routes don't pass that form, so its barriers assume equilibrium between the forms, and leaving it may take more.", "r²SCAN": -0.56, "PBEsol": -0.62, "RPBE": -0.44}, {"member": "coincidence interface of Si-terminated NiSi2(111) with Ta-terminated WC-type TaN(0001)", "r²SCAN": -1.06, "PBEsol": -0.96, "RPBE": -0.83}, {"member": "coincidence interface of Si-terminated NiSi2(111) with Ti-terminated TiN(111)", "r²SCAN": -1.22, "PBEsol": -1.12, "RPBE": -0.99}], "agreement": {"margin": 0.05, "all methods": {"on_each_member's_sign": {"agree": 5, "disagree": 0}, "on_each_pair's_order": {"agree": 9, "disagree": 0, "too_close_to_tell": 1}}, "PBEsol against r²SCAN": {"on_each_member's_sign": {"agree": 5, "disagree": 0}, "on_each_pair's_order": {"agree": 9, "disagree": 0, "too_close_to_tell": 1}, "mean_difference": 0.062, "mean_absolute_difference_as_percent_of_the_mean_size": 8.3, "mean_absolute_difference_in_changes_between_members_as_percent_of_their_mean_size": 23.3}, "RPBE against r²SCAN": {"on_each_member's_sign": {"agree": 5, "disagree": 0}, "on_each_pair's_order": {"agree": 9, "disagree": 0, "too_close_to_tell": 1}, "mean_difference": 0.204, "mean_absolute_difference_as_percent_of_the_mean_size": 19.7, "mean_absolute_difference_in_changes_between_members_as_percent_of_their_mean_size": 15.3}}}]}